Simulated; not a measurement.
{"material": "amorphous Ge₁₃As₇Se₅₁.₂Te₂₈.₈", "family": "chalcogenide glasses", "design": {"Ge": 13, "As": 7, "Sb": 0, "Si": 0, "Ga": 0, "chalcogens": {"Se": 64, "Te": 36}}, "nominal_atomic_percent": {"Ge": 13, "As": 7, "Se": 51.2, "Te": 28.8}, "method": "One small cell of this glass, which a learned potential quenched from the melt. r²SCAN-D3 in the DFT code relaxed the atoms without spin, in a cell whose volume the potential had set, and HSE06 was run on the result. A gap lies between a cell's highest filled and lowest empty levels at Γ. The gap without tail states leaves about four orbitals per hundred atoms out of each band. The formation energy is from the elements' crystals, with no correction. The quench is many orders of magnitude faster than any real melt's, and the glass has no hydrogen or pores, so a deposited film may be denser or lighter. This composition may crystallise or unmix when it is really melted. In tests r²SCAN-D3 lowered the potential's resting cells by 20 to 75 meV/atom, so the potential's structures are approximate.", "check_against_measurements": "None of these values has been checked against measurements.", "atoms_in_the_cell": {"As": 4, "Ge": 11, "Se": 41, "Te": 23}, "shows_crystalline_order": false, "formation_energy_ev_per_atom": -0.025, "r2scan_gap_ev": 0.286, "r2scan_gap_without_tail_states_ev": 1.432, "hse06_gap_ev": 0.497, "hse06_gap_without_tail_states_ev": 1.919, "relaxation": {"converged": true, "steps": 20, "energy_change_ev": -2.36, "largest_force_left_ev_per_angstrom": 0.055}, "structure_from_the_learned_potential": {"cubic_cell_side_angstrom": 13.792, "positions_angstrom": {"As": [[1.516, 4.847, 4.902], [3.985, 2.854, 12.909], [4.405, 12.501, 8.511], [11.474, 9.12, 10.631]], "Ge": [[7.726, 0.141, 8.341], [5.545, 6.443, 12.457], [3.256, 8.168, 5.984], [9.376, 11.94, 10.064], [7.379, 8.842, 3.424], [2.105, 7.01, 0.095], [12.949, 12.172, 9.736], [8.232, 12.114, 2.987], [12.435, 2.703, 5.341], [0.769, 9.929, 12.479], [8.501, 6.572, 0.963]], "Se": [[5.605, 8.397, 6.356], [7.34, 3.31, 0.58], [2.605, 9.343, 0.076], [11.616, 0.716, 6.349], [10.668, 4.318, 5.183], [8.019, 10.634, 4.838], [4.118, 0.654, 11.916], [7.441, 11.194, 0.936], [6.825, 0.2, 3.384], [2.963, 11.889, 6.652], [8.439, 2.415, 8.21], [5.774, 9.844, 1.961], [4.176, 2.958, 8.223], [7.362, 7.814, 13.078], [12.265, 10.292, 8.498], [11.237, 12.843, 11.237], [5.679, 10.469, 8.818], [0.478, 3.487, 6.611], [5.854, 13.573, 6.94], [0.54, 6.2, 1.731], [7.295, 4.992, 2.274], [9.089, 9.619, 10.48], [11.89, 1.526, 13.523], [0.739, 8.284, 10.748], [1.112, 6.217, 11.862], [9.404, 12.365, 7.725], [3.346, 3.454, 4.09], [4.449, 7.647, 10.712], [12.787, 10.476, 0.137], [6.358, 7.017, 4.553], [13.25, 2.212, 3.15], [10.504, 12.787, 2.667], [9.445, 8.122, 2.498], [2.673, 5.997, 6.7], [10.084, 8.06, 6.396], [11.786, 6.884, 9.684], [3.415, 13.629, 2.71], [1.189, 11.793, 11.029], [7.5, 13.306, 10.619], [5.311, 2.21, 1.053], [4.184, 5.932, 0.563]], "Te": [[2.065, 0.852, 10.348], [2.797, 1.083, 4.866], [8.29, 6.732, 7.75], [2.274, 3.571, 9.807], [5.568, 5.059, 8.744], [7.096, 3.094, 6.156], [11.955, 6.403, 5.951], [11.13, 2.741, 1.833], [13.616, 3.22, 12.613], [1.772, 2.541, 0.614], [4.934, 10.083, 11.221], [6.479, 4.257, 11.255], [9.546, 5.787, 10.022], [11.504, 8.202, 13.415], [13.516, 0.391, 8.138], [1.248, 12.476, 1.921], [0.326, 8.144, 3.369], [3.001, 8.772, 3.484], [11.609, 10.847, 3.903], [1.928, 9.757, 7.557], [8.664, 1.721, 4.333], [0.219, 12.069, 4.437], [10.47, 5.418, 13.51]]}}, "structure_relaxed_by_dft": {"cubic_cell_side_angstrom": 13.792, "positions_angstrom": {"As": [[1.233, 4.827, 4.769], [3.825, 2.776, 12.619], [4.57, 12.178, 8.657], [11.712, 9.3, 10.726]], "Ge": [[7.78, 0.272, 8.613], [5.752, 6.454, 12.249], [3.084, 8.219, 5.812], [9.615, 12.102, 10.178], [7.288, 8.631, 3.519], [2.422, 7.061, 0.035], [13.129, 12.055, 9.434], [8.007, 12.082, 3.467], [12.444, 2.423, 5.323], [0.833, 10.011, 12.401], [8.623, 6.476, 0.82]], "Se": [[5.381, 8.135, 6.5], [7.377, 3.06, 0.28], [2.748, 9.426, 13.74], [11.751, 0.493, 6.495], [10.645, 3.971, 5.022], [8.002, 10.292, 5.056], [3.757, 0.475, 11.969], [7.774, 11.162, 1.284], [6.234, 13.577, 3.92], [3.579, 11.701, 6.5], [8.587, 2.464, 8.107], [5.959, 9.802, 1.909], [3.673, 2.915, 8.394], [7.525, 7.827, 12.99], [12.131, 10.189, 8.413], [11.623, 13.147, 10.901], [6.282, 10.52, 8.983], [0.407, 3.416, 6.564], [5.692, 0.184, 7.525], [1.178, 6.191, 1.902], [7.57, 4.699, 2.01], [9.347, 9.867, 10.932], [11.726, 1.721, 13.618], [0.983, 8.291, 10.716], [1.269, 6.29, 11.891], [9.285, 12.376, 7.842], [3.314, 3.664, 4.136], [4.514, 7.747, 10.686], [12.868, 10.843, 13.677], [6.174, 6.872, 4.683], [13.264, 2.103, 3.1], [10.038, 13.277, 3.479], [9.332, 7.824, 2.634], [2.063, 6.207, 6.582], [9.873, 7.466, 6.597], [11.821, 6.975, 9.858], [3.145, 13.624, 2.591], [1.443, 11.506, 10.555], [7.889, 13.571, 10.949], [5.31, 2.036, 0.666], [4.474, 5.919, 0.399]], "Te": [[1.583, 0.719, 10.514], [2.811, 1.244, 4.695], [8.102, 6.753, 8.285], [1.7, 3.408, 9.965], [4.972, 5.041, 8.623], [6.922, 3.152, 6.305], [11.698, 5.742, 6.665], [11.143, 3.041, 1.966], [13.401, 3.451, 12.73], [1.811, 3.049, 0.549], [5.326, 10.08, 11.288], [6.544, 4.339, 10.864], [9.684, 5.742, 10.361], [12.046, 8.189, 0.077], [0.25, 0.065, 7.737], [1.011, 12.895, 1.327], [0.474, 8.444, 2.916], [3.061, 9.162, 3.428], [11.389, 11.061, 3.128], [1.906, 9.963, 7.279], [7.636, 1.911, 3.959], [0.055, 11.864, 3.77], [10.835, 5.645, 13.51]]}}, "run_times": ["a learned potential's quench at 0.5 K/ps in LAMMPS, 4 melts to a run, 4 runs (399 to 400 atoms): 5,298 to 5,511 s each on 4 vCPUs (AMD EPYC).", "a learned potential's quench of 6 small cells in LAMMPS (80 atoms): 155 s on 4 vCPUs (Intel Xeon).", "r²SCAN-D3 relaxation, 6 runs (79 to 81 atoms): 175 to 844 s each on 16 vCPUs (AMD EPYC).", "r²SCAN-D3 single point, 6 runs (79 to 81 atoms): 11 to 38 s each on 16 vCPUs (AMD EPYC, Intel Xeon).", "HSE06 single point, 6 runs (79 to 81 atoms): 38 to 99 s each on 16 vCPUs (AMD EPYC, Intel Xeon)."]}